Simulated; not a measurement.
{"property": "how strain changes a point defect's energies", "host": "β-Si3N4", "formula": "Si3N4", "defect": "Ge on a site of N", "symbol": "Ge_N", "method": "Plane-wave PAW DFT, in a supercell of 168 sites with one k-point away from Γ, Gaussian smearing of 0.01 eV and no symmetry, at 0 K and without vibrations, dispersion or spin–orbit coupling. Each charge starts from its own lowest site, structure and spin, which a search of many sites, rebonded shapes and random moves had found in r²SCAN and HSE06, without strain. HSE06 relaxed the atoms to 0.005 eV/Å without strain, and to 0.01 at each strain of the series. DD-r²SCAN and r²SCAN each moved the atoms again, without strain. Each method has its own lattice and elastic constants, and its cutoff's middle is 510 eV in HSE06, 570 eV in DD-r²SCAN and 570 eV in r²SCAN. DD-r²SCAN is a dielectric-dependent global hybrid on r²SCAN, whose 24.8% of exact exchange is the inverse of r²SCAN's optical permittivity. Each relaxed cell was searched for lower electronic states. A strained one starts from the unstrained structure and magnetic order, so another form may come lower under strain. Dipoles come from the stress less the perfect supercell's, averaged over the defect's own symmetry. Charged formation energies have Kumagai and Oba's correction, with r²SCAN's static permittivity and its slope in the strain. Their dipoles take the band edge's own slope, in place of the program's estimated offset.", "known_error": "Against measurements, and as a share of their mean size, HSE06 missed the volumes of 12 dopants in Si, Ge, GaAs and diamond by 20% on average, the pressure shifts of 16 levels in Si, Ge, GaAs and InP by 19%, and the traceless dipoles of 6 defects in Si and diamond by 26%, with every clear sign right. Most of those levels' shifts are largely the band's own. No other host was checked, and so no oxide or nitride.", "definitions": "Strain and stress are positive in tension. The conventional cell's a lies along x and its b in the plane of x and y, and tensors are listed as xx, yy, zz, yz, xz and xy. The elastic dipole is minus the formation energy's slope in the strain, with the atoms' chemical potentials fixed. The relaxation volume is that energy's slope in the pressure, where 1 Å³ is 6.24 meV/GPa. It's the crystal's change of volume at a fixed number of sites. An atom's listed neighbours are only its nearest, and may leave out bonds that are over about a tenth longer. A charged defect's values depend on where its electrons go, and have the Fermi level tied to the valence band's top unless they name the conduction band. Where a strain splits either edge, dipoles and slopes take its mean, while the series takes the highest valence state and the lowest conduction one. Under biaxial strain the crystal is a film on the named plane with a free face, and under uniaxial stress a bar along the named direction with free sides, both by linear elasticity. Slopes are for the printed orientation under each equivalent plane or direction. The series takes at each sign the one that lowers the energy most, as if the defect could turn. Each charge is oriented and turned by itself, so the difference of two charges' printed slopes needn't be a level's. The values hold only for the printed form and its copies under the host's symmetry. Any form on an unlike site or along an unlike bond wasn't strained, though it can lie close in energy and have slopes of the other sign.", "notes": ["By the search it can also take the charge -3, at which it wasn't strained."], "host_crystal": {"space_group": "P6_3/m", "a_b_c_Å": {"HSE06": [7.598, 7.598, 2.903], "DD-r²SCAN": [7.566, 7.566, 2.892], "r²SCAN": [7.605, 7.605, 2.906]}, "volume_per_atom_Å3": {"HSE06": 10.36, "DD-r²SCAN": 10.24, "r²SCAN": 10.4}, "bulk_modulus_GPa": {"HSE06": 257, "DD-r²SCAN": 269, "r²SCAN": 254}, "elastic_constants_in_HSE06_GPa": {"C11": 439, "C12": 199, "C13": 116, "C33": 571, "C44": 109, "C66": 120}, "band_gap_eV": {"HSE06": 5.78, "DD-r²SCAN": 7.01, "r²SCAN": 4.99}, "gap_under_pressure_meV_per_GPa": {"HSE06": 13.8, "DD-r²SCAN": 14.1, "r²SCAN": 14.4}, "dipole_to_add_per_unit_charge_for_the_conduction_band_in_HSE06_eV": [-4.3, -4.3, 21.1, 0.0, 0.0, 0.0]}, "states": [{"charge": 3, "net_spin_μB": 0, "structure_in_HSE06": {"point_group_within_0.1_Å": "m", "in_words": "One Ge lies between the sites, with 3 N at 2.29 to 2.31 Å. One Si lies between the sites, with 4 N at 1.66 to 1.84 Å. A site of Si, which in the perfect crystal has 4 neighbours at a mean 1.73 Å, is empty, with 3 N at 1.70 to 1.81 Å from its middle. A site of N, which in the perfect crystal has 3 neighbours at a mean 1.73 Å, is empty, with 2 Si at 1.71 Å from its middle.", "nearest_atoms_Å": ["Ge 0.09 1.55 0.00", "Si 1.07 -1.08 0.00", "N 0.05 -2.39 0.00", "N 1.05 -0.01 1.37", "Si -2.27 0.57 -1.38", "N 1.05 -0.01 -1.37", "Si -2.27 0.57 1.38", "N 2.58 -2.12 0.00", "N 2.37 1.92 0.00"]}, "Bader_charges_and_volumes_in_HSE06": "Ge +1.06 e and 16.4 Å³; Si +3.16 e and 3.3 Å³; the perfect host's N -2.39 e and 15.7 Å³; the perfect host's Si +3.19 e and 3.2 Å³", "elastic_dipole_eV": {"HSE06": [8.5, 17.3, -11.0, 0.0, 0.0, -1.4], "DD-r²SCAN": [9.5, 18.7, -11.5, 0.0, 0.0, -1.8], "r²SCAN": [8.4, 18.3, -8.7, 0.0, 0.0, -1.4]}, "relaxation_volume_Å3": {"HSE06": 3.5, "DD-r²SCAN": 3.7, "r²SCAN": 4.1}, "relaxation_volume_with_the_Fermi_level_at_the_conduction_band_Å3": {"HSE06": 10.1, "DD-r²SCAN": 10.5, "r²SCAN": 11.0}, "slopes_of_the_formation_energy": {"meV_per_%_of_biaxial_strain": {"(0 0 1)": {"HSE06": -303, "DD-r²SCAN": -328, "r²SCAN": -302}}, "meV_per_%_of_strain_under_uniaxial_stress": {"[1 0 0]": {"HSE06": -25, "DD-r²SCAN": -29, "r²SCAN": -16}, "[1 1 0]": {"HSE06": -101, "DD-r²SCAN": -105, "r²SCAN": -105}, "[0 1 0]": {"HSE06": -136, "DD-r²SCAN": -149, "r²SCAN": -140}}}}, {"charge": 1, "net_spin_μB": 0, "structure_in_HSE06": {"point_group_within_0.1_Å": "3", "in_words": "One Ge has 1 N at 2.13 Å and 3 Si at 2.20 Å, and lies 0.41 Å from a site of N, which in the perfect crystal has 3 neighbours at a mean 1.73 Å. The host's other largest moves are Si by 0.44 Å, Si by 0.44 Å, Si by 0.44 Å and N by 0.36 Å.", "nearest_atoms_Å": ["Ge 0.00 0.00 0.00", "N 0.00 0.00 -2.13", "Si -1.97 -0.90 0.39", "Si 0.21 2.15 0.39", "Si 1.76 -1.25 0.39"]}, "Bader_charges_and_volumes_in_HSE06": "Ge -1.17 e and 20.4 Å³", "elastic_dipole_eV": {"HSE06": [36.1, 36.1, 4.6, 0.0, 0.0, 0.0], "DD-r²SCAN": [37.3, 37.3, 4.6, 0.0, 0.0, 0.0], "r²SCAN": [35.9, 35.9, 4.5, 0.0, 0.0, 0.0]}, "relaxation_volume_Å3": {"HSE06": 16.5, "DD-r²SCAN": 16.2, "r²SCAN": 16.5}, "relaxation_volume_with_the_Fermi_level_at_the_conduction_band_Å3": {"HSE06": 18.7, "DD-r²SCAN": 18.5, "r²SCAN": 18.8}, "slopes_of_the_formation_energy": {"meV_per_%_of_biaxial_strain": {"(0 0 1)": {"HSE06": -703, "DD-r²SCAN": -727, "r²SCAN": -700}}, "meV_per_%_of_strain_under_uniaxial_stress": {"[1 0 0], [1 1 0], [0 1 0]": {"HSE06": -203, "DD-r²SCAN": -209, "r²SCAN": -202}}}}, {"charge": -1, "net_spin_μB": 0, "structure_in_HSE06": {"point_group_within_0.1_Å": "m", "in_words": "One Ge lies between the sites, with 3 Si at 2.17 to 2.21 Å. A site of N, which in the perfect crystal has 3 neighbours at a mean 1.73 Å, is empty, with 2 Si at 1.84 Å and 1 Si at 2.05 Å from its middle. The host's other largest moves are N by 0.34 Å, N by 0.34 Å and Si by 0.32 Å.", "nearest_atoms_Å": ["Ge 0.58 -0.06 0.00", "Si -0.55 1.06 -1.54", "Si -0.55 1.06 1.54", "Si -0.41 -1.99 0.00", "N 0.37 -2.43 1.54", "N 0.37 -2.43 -1.55"]}, "elastic_dipole_eV": {"HSE06": [4.6, 31.3, 24.3, 0.0, 0.0, 4.7], "DD-r²SCAN": [4.7, 33.4, 25.5, 0.0, 0.0, 4.8], "r²SCAN": [4.7, 32.1, 24.3, 0.0, 0.0, 4.5]}, "relaxation_volume_Å3": {"HSE06": 12.4, "DD-r²SCAN": 12.5, "r²SCAN": 12.8}, "relaxation_volume_with_the_Fermi_level_at_the_conduction_band_Å3": {"HSE06": 10.2, "DD-r²SCAN": 10.3, "r²SCAN": 10.5}, "slopes_of_the_formation_energy": {"meV_per_%_of_biaxial_strain": {"(0 0 1)": {"HSE06": -260, "DD-r²SCAN": -279, "r²SCAN": -271}}, "meV_per_%_of_strain_under_uniaxial_stress": {"[1 0 0]": {"HSE06": 115, "DD-r²SCAN": 124, "r²SCAN": 116}, "[1 1 0]": {"HSE06": -228, "DD-r²SCAN": -242, "r²SCAN": -232}, "[0 1 0]": {"HSE06": -112, "DD-r²SCAN": -123, "r²SCAN": -120}}}}], "levels": [{"transition": "(+3/+1)", "notes": ["These charges' lowest forms are different centres, on unlike sites. So this level and its shifts hold only if the defect can move from one to the other.", "In r²SCAN it lies outside the gap."], "above_the_valence_band_eV": {"HSE06": 0.59, "DD-r²SCAN": 1.01, "r²SCAN": -0.05}, "growth_of_its_distance_from_the_valence_band_meV_per_GPa": {"HSE06": 41, "DD-r²SCAN": 39, "r²SCAN": 39}, "growth_of_its_distance_from_the_conduction_band_meV_per_GPa": {"HSE06": -27, "DD-r²SCAN": -25, "r²SCAN": -24}}, {"transition": "(+1/-1)", "notes": ["These charges' lowest forms are different centres, on unlike sites. So this level and its shifts hold only if the defect can move from one to the other."], "above_the_valence_band_eV": {"HSE06": 3.1, "DD-r²SCAN": 3.66, "r²SCAN": 2.44}, "growth_of_its_distance_from_the_valence_band_meV_per_GPa": {"HSE06": -13, "DD-r²SCAN": -11, "r²SCAN": -12}, "growth_of_its_distance_from_the_conduction_band_meV_per_GPa": {"HSE06": 26, "DD-r²SCAN": 26, "r²SCAN": 26}}], "agreement_of_the_methods": "Each of the defect's volumes and slopes has 3 methods. Of the 20 that aren't close to zero, they agree on every sign, and their range is a median 6% of the largest size. They agree on the order of the charges' volumes.", "series_in_HSE06": {"hydrostatic_pressure": {"volume_change_%": [-1.5, 0.0, 1.5], "pressure_GPa": [3.96, 0.0, -3.74], "band_gap_eV": [5.837, 5.784, 5.731], "charge_+3": {"change_in_formation_energy_meV": [76, 0, -90], "the_same_at_the_conduction_band_meV": [236, 0, -249], "mean_distance_from_Ge_to_its_3_nearest_N_Å": [2.286, 2.298, 2.312]}, "charge_+1": {"change_in_formation_energy_meV": [397, 0, -393], "the_same_at_the_conduction_band_meV": [451, 0, -446], "mean_distance_from_Ge_to_its_1_nearest_N_Å": [2.125, 2.131, 2.138]}, "charge_-1": {"change_in_formation_energy_meV": [292, 0, -302], "mean_distance_from_Ge_to_its_3_nearest_Si_Å": [2.197, 2.198, 2.2]}, "(+3/+1)_between_different_centres_above_the_valence_band_eV": [0.752, 0.591, 0.44], "(+1/-1)_between_different_centres_above_the_valence_band_eV": [3.044, 3.097, 3.142]}, "biaxial_strain_on_(0 0 1)": {"strain_%": [-2.0, -1.0, 0.0, 1.0, 2.0], "stress_GPa": [-12.24, -6.02, 0.0, 5.8, 11.34], "volume_change_per_unit_strain": 1.59, "band_gap_eV": [5.433, 5.61, 5.784, 5.918, 5.763], "rise_of_the_valence_top_beyond_its_mean_slope_meV": [2, 1, 0, 1, 4], "charge_+3": {"change_in_formation_energy_meV": [542, 284, 0, -311, -645], "the_same_at_the_conduction_band_meV": [-511, -238, 0, 91, -707], "mean_distance_from_Ge_to_its_3_nearest_N_Å": [2.311, 2.308, 2.298, 2.282, 2.264]}, "charge_+1": {"change_in_formation_energy_meV": [1369, 695, 0, -710, -1429], "the_same_at_the_conduction_band_meV": [1018, 521, 0, -576, -1450], "mean_distance_from_Ge_to_its_1_nearest_N_Å": [2.109, 2.121, 2.131, 2.141, 2.149]}, "charge_-1": {"change_in_formation_energy_meV": [475, 248, 0, -267, -552], "mean_distance_from_Ge_to_its_3_nearest_Si_Å": [2.193, 2.196, 2.198, 2.201, 2.206]}, "(+3/+1)_between_different_centres_above_the_valence_band_eV": [1.005, 0.797, 0.591, 0.392, 0.199], "(+1/-1)_between_different_centres_above_the_valence_band_eV": [2.65, 2.874, 3.097, 3.318, 3.535]}, "uniaxial_stress_along_[1 0 0]_unless_another_is_named": {"strain_%": [-1.0, 0.0, 1.0], "stress_GPa": [-3.38, 0.0, 3.43], "volume_change_per_unit_strain": 0.46, "band_gap_eV": [5.732, 5.784, 5.831], "charge_+3": {"direction": ["[1 0 0]", null, "[0 1 0]"], "change_in_formation_energy_meV": [31, 0, -132], "the_same_at_the_conduction_band_meV": [-125, 0, 9], "mean_distance_from_Ge_to_its_3_nearest_N_Å": [2.313, 2.298, 2.289]}, "charge_+1": {"change_in_formation_energy_meV": [200, 0, -205], "the_same_at_the_conduction_band_meV": [148, 0, -158], "mean_distance_from_Ge_to_its_1_nearest_N_Å": [2.129, 2.131, 2.134]}, "charge_-1": {"direction": ["[1 0 0]", null, "[1 1 0]"], "change_in_formation_energy_meV": [-119, 0, -228], "mean_distance_from_Ge_to_its_3_nearest_Si_Å": [2.199, 2.198, 2.201]}, "(+3/+1)_between_different_centres_above_the_valence_band_eV": [0.676, 0.591, 0.555], "(+1/-1)_between_different_centres_above_the_valence_band_eV": [2.937, 3.097, 3.085]}}, "run_times": ["HSE06 relaxation and search for lower states of the perfect supercell, in the DFT code (168 atoms): 25 s on one H200.", "HSE06 relaxation and search for lower states, in the DFT code, 3 runs (168 atoms): 24 to 27 s each on one H200.", "HSE06 relaxations and searches for lower states under strain of the perfect supercell, in the DFT code, 4 runs (168 atoms): 36 to 72 s each on one H200.", "HSE06 relaxations and searches for lower states under strain, in the DFT code, 3 runs (168 atoms): 158 to 176 s each on one H200.", "HSE06 relaxations and searches for lower states under strain of the perfect supercell, in the DFT code (168 atoms): 38 s on one H100.", "DD-r²SCAN relaxation and search for lower states of the perfect supercell, in the DFT code (168 atoms): 33 s on one H100.", "DD-r²SCAN relaxation and search for lower states, in the DFT code, 3 runs (168 atoms): 32 to 37 s each on one H200.", "r²SCAN relaxation and search for lower states of the perfect supercell, in the DFT code (168 atoms): 95 s on 8 vCPUs (AMD EPYC).", "r²SCAN relaxation and search for lower states, in the DFT code, 3 runs (168 atoms): 132 to 165 s each on 8 vCPUs (AMD EPYC)."]}